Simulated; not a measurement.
{"material": "I4₁/amd Mo₂N(001) on P4₂/mnm FeGa₃(001)", "family": "metals on semiconductors and insulators", "design": {"substrate": "FeGa3", "film": "Mo2N", "fit": 1}, "method": "One abrupt interface between two stoichiometric slabs in vacuum, at 0 K, with the film strained to the substrate. Indices are on the axes of each space group's standard setting. Each crystal was relaxed beforehand in r²SCAN+rVV10 in VASP. The learned potential PET-MAD ranked its faces and endings, and with D3 chose the arrangement, and but for magnetic metals and some other magnets set the film's thinning and inner displacements and each slab's far face, which DFT holds as they are. r²SCAN+rVV10 in our DFT code (PAW, 480 eV, dipole correction) relaxed up to 6 Å on each side of the interface, and the same atoms of each slab alone, for up to three pairs of endings. The values are those of the pair with the highest work of separation less the cost of its two cuts, which is the potential's less what the bare slabs gain in DFT. Band edges are those of the unstrained bulk crystals in HSE06, plus any spin–orbit shift from r²SCAN in VASP, lined up by the atoms' potentials in each slab's middle, and followed to the interface along any field there.", "check_against_measurements": {"summary": "The barriers were compared with published measurements on 249 pairs, whatever face was measured and with a pair's two barriers related by its measured gap, and were 0.45 eV off for electrons and 0.53 for holes (root mean square), with the largest misses on wide gaps. Their differences between two substrates under one metal beat predicting none, though for electrons only narrowly without the gaps of over 5 eV, but those between two metals on one substrate didn't: they were 0.44 eV off against 0.38, though 70% of those measured at 0.2 eV or more had the right sign. The works were compared with those of 62 pairs, mostly from liquid drops on ceramics or glass and then raised by 28% (the median by which the solid metals' calculated surface energies exceed their liquids' measured surface tensions), and were 0.76 J/m² too high on average, most of all on nitrides, SiC and diamond, and their differences were worse than predicting none (1.04 against 0.54 J/m²). The dipole is unchecked. Where two metals' barriers were calculated to differ by 0.65 eV or more, the measured difference was typically a third of that, so a ranking of metals is the calculation's, and may not hold in real contacts. The 25 electron barriers that were calculated at 0.6 eV or less, with 1.5 eV or more for holes, were 0.5 eV too low on average. About a fifth of the library was added after this comparison: most of its magnets, ordered alloys and semimetals, every crystal of over 24 atoms, and those with Pr, Nd or a noble gas. Eleven electron barriers with those metals, seven of them Cr's, were then 0.77 eV off, or 0.43 without Cr on BN, which was 2.2 eV too low. Three more were stopped unfinished.", "properties": {"electron barrier": {"bar": "missed, with an error in a change of substrate of 0.63 eV, against a bar of 0.40 and 1.31 for predicting no change", "least_change_taken_as_resolved": "0.65 eV"}, "hole barrier": {"bar": "missed, with an error in a change of substrate of 0.80 eV, against a bar of 0.40 and 1.71 for predicting no change", "least_change_taken_as_resolved": "0.8 eV"}}, "failed": {"a barrier's change between two metals on one substrate": "an error of 0.44 eV, against a bar of 0.40 and 0.38 for predicting no change", "work of separation": "an error in a change of 1.04 J/m², against a bar of 0.45 and 0.54 for predicting no change"}}, "known_limit": "Against measurements of liquid metals on crystals with a gap, this method's works of separation did worse than predicting no change. They are those of ideal, clean faces, and can be many times the measured ones, above all on diamond, SiC and nitrides.", "warnings": ["Nothing tests how far the two crystals would react in time, or whether this interface could be grown. Other faces, endings or oxygen contents can give very different values."], "caution": "Some of these results are doubtful; see the notes after them.", "substrate": {"formula": "FeGa3", "space_group": "P4_2/mnm", "lattice_lengths_A": [6.168, 6.168, 6.461], "face": "(001)", "cells_in_the_ending": 1, "outer_planes_before_relaxing": "Ga₂, Fe₂Ga₂ at 1.7 Å (the cut goes through a plane of Ga₄, and leaves it partly filled, with Ga₂)", "on_the_relaxed_bare_face": "each element's outermost atom lies at a depth of 0.0 Å for Ga and 1.3 Å for Fe", "hse06_gap_eV": 0.92, "r2scan_rvv10_gap_without_spin_orbit_coupling_eV": 0.58, "spin_orbit_coupling_included": true, "bare_ionisation_energy_eV": 4.7, "bare_electron_affinity_eV": 3.78}, "film": {"formula": "Mo2N", "space_group": "I4_1/amd", "lattice_lengths_A": [4.255, 4.255, 7.913], "face": "(001)", "cells_in_the_ending": 1, "outer_planes_before_relaxing": "Mo₂N, Mo₂N at 2.1 Å", "on_the_relaxed_bare_face": "each element's outermost atom lies at a depth of 0.0 Å for N and 0.2 Å for Mo", "note": "The lattice lengths are the unstrained crystal's, and the bare levels the strained film's.", "bare_work_function_eV": 3.69}, "fit": "2 cells of Mo₂N(001) on 1 of FeGa₃(001), with [1-10] along [100], in 38.0 Å² and 92 atoms; the film is strained by +2.5% and +2.5% in the plane and −2.2% along its normal", "values": {"electron_barrier_eV": 0.18, "hole_barrier_eV": 0.74, "work_of_separation_J_per_m2": 2.91, "shortest_distance_across_A": 2.04, "interface_dipole_eV": -0.27}, "standard_errors": {"work_of_separation_J_per_m2": 0.02, "electron_barrier_eV": 0.15, "hole_barrier_eV": 0.15, "interface_dipole_eV": 0.21, "shortest_distance_across_A": 0.27}, "definitions": {"electron_barrier_eV": "The substrate's conduction edge less the Fermi level.", "hole_barrier_eV": "The Fermi level less the substrate's valence edge.", "work_of_separation_J_per_m2": "The energy to part the interface into two relaxed slabs, with the film still strained.", "shortest_distance_across_A": "The shortest distance between an atom of the substrate and one of the film.", "interface_dipole_eV": "How far joining raises the film's levels against the substrate's, from where a common vacuum level puts them.", "standard_errors": "Rough allowances for tied endings, a field in a slab, charge in r²SCAN's bands or a semimetal's gap on the k-mesh. They aren't statistical, and leave out the method's own error."}, "search": ["the learned potential PET-MAD, with D3's dispersion, relaxed 32 placings of 2 pairs of endings, and has a work of separation of 3.17 J/m² for this one", "FeGa₃ ends, before relaxing and in one cell of its face, in Ga₂, Fe₂Ga₂ at 1.7 Å (the cut goes through a plane of Ga₄, and leaves it partly filled, with Ga₂)", "Mo₂N ends, before relaxing and in one cell of its face, in Mo₂N, Mo₂N at 2.1 Å"], "other_endings": ["in the same DFT with FeGa₃ ending in another arrangement of the same planes, which ranks 0.07 J/m² behind: electron barrier 0.48 eV, hole barrier 0.44 eV, dipole −0.69 eV and work of separation 2.87 J/m², with a bare ionisation energy of 4.81 eV for FeGa₃ and Mo–Ga nearest across (its joined cell's furthest atom, of Ga, moved 0.72 Å; less sure, for states deep in a bare slab's gap)", "another pair of endings ties with the first, in this ranking or in the potential's alone, so its values could have come first"], "bonding": "shortest distance across 2.04 Å (N–Fe, the film's atom first); contacts within 1.17 times their covalent radii and 0.7 Å of both atoms' shortest: N–Fe 2.6 per nm² at 2.04 Å, N–Ga 2.6 per nm² at 2.22 Å, Mo–Ga 28.9 per nm² at 2.53–3.14 Å, Mo–Fe 2.6 per nm² at 2.76 Å", "structure": {"cell_A": [[6.168, 0.0, 0.0], [0.0, 6.168, 0.0], [0.0, 0.0, 48.0]], "symbols": "Ga Ga Fe Fe Ga Ga Ga Ga Ga Ga Fe Fe Ga Ga Ga Ga Ga Ga Fe Fe Ga Ga Ga Ga Ga Ga Fe Fe Ga Ga Ga Ga Ga Ga Fe Fe Ga Ga Ga Ga Ga Ga Fe Fe Ga Ga Ga Ga Ga Ga Fe Fe Ga Ga Ga Ga Mo N Mo Mo N Mo Mo N Mo Mo N Mo Mo N Mo Mo N Mo Mo N Mo Mo N Mo Mo N Mo Mo N Mo Mo N Mo Mo N Mo", "substrate_atoms": 56, "positions_from_the_learned_potential_A": [[4.3, 3.47, 7.54], [5.2, 1.05, 7.43], [5.19, 5.21, 8.75], [0.89, 0.9, 8.89], [0.48, 3.2, 8.62], [3.0, 6.12, 8.57], [0.97, 5.2, 10.33], [5.19, 0.99, 10.34], [4.06, 4.05, 10.46], [2.16, 2.09, 10.46], [4.05, 2.12, 12.03], [2.13, 4.04, 12.04], [0.0, 3.09, 12.0], [3.09, 6.16, 12.01], [2.13, 2.13, 13.56], [4.04, 4.04, 13.56], [5.21, 0.96, 13.73], [0.96, 5.21, 13.73], [5.2, 5.2, 15.26], [0.97, 0.97, 15.26], [0.0, 3.08, 15.26], [3.08, 0.0, 15.26], [0.96, 5.21, 16.79], [5.21, 0.96, 16.79], [4.04, 4.04, 16.96], [2.13, 2.13, 16.96], [4.05, 2.12, 18.49], [2.12, 4.05, 18.49], [0.0, 3.08, 18.49], [3.08, 0.0, 18.49], [2.13, 2.13, 20.02], [4.04, 4.04, 20.02], [5.21, 0.96, 20.19], [0.96, 5.21, 20.19], [5.2, 5.2, 21.72], [0.97, 0.97, 21.72], [0.0, 3.08, 21.72], [3.08, 0.0, 21.72], [0.96, 5.21, 23.25], [5.21, 0.96, 23.25], [4.04, 4.04, 23.42], [2.13, 2.13, 23.42], [4.05, 2.12, 24.98], [2.12, 4.05, 24.94], [6.14, 3.14, 24.99], [3.15, 6.13, 24.92], [2.07, 2.0, 26.32], [3.96, 4.08, 26.63], [5.09, 0.83, 26.67], [1.03, 5.29, 26.61], [5.08, 5.19, 28.57], [0.88, 0.92, 28.06], [0.11, 3.2, 28.0], [2.63, 5.32, 28.76], [5.22, 1.35, 29.4], [2.7, 2.07, 28.84], [2.44, 1.43, 40.32], [3.82, 3.11, 40.57], [2.3, 4.61, 40.23], [0.8, 3.05, 38.59], [2.27, 1.51, 38.36], [0.72, 6.16, 38.44], [2.31, 4.57, 36.64], [0.73, 3.02, 36.5], [2.33, 1.52, 36.32], [3.84, 3.03, 34.76], [2.36, 4.63, 34.59], [3.89, 0.01, 34.45], [2.29, 1.57, 32.91], [3.88, 3.05, 32.7], [2.3, 4.56, 32.51], [0.87, 2.97, 30.79], [2.33, 1.46, 30.91], [0.82, 6.0, 30.64], [5.52, 4.51, 40.32], [0.74, 0.02, 40.57], [5.38, 1.53, 40.23], [3.88, 6.13, 38.59], [5.35, 4.59, 38.36], [3.8, 3.08, 38.44], [5.4, 1.48, 36.64], [3.82, 6.1, 36.5], [5.41, 4.6, 36.32], [0.79, 6.16, 34.77], [5.43, 1.55, 34.56], [0.78, 3.09, 34.46], [5.48, 4.6, 32.61], [0.77, 6.15, 32.71], [5.47, 1.59, 32.46], [3.78, 6.13, 30.96], [5.51, 4.57, 30.38], [4.01, 3.28, 30.66]], "relaxed_positions_A": [[4.3, 3.47, 7.54], [5.2, 1.05, 7.43], [5.19, 5.21, 8.75], [0.89, 0.9, 8.89], [0.48, 3.2, 8.62], [3.0, 6.12, 8.57], [0.97, 5.2, 10.33], [5.19, 0.99, 10.34], [4.06, 4.05, 10.46], [2.16, 2.09, 10.46], [4.05, 2.12, 12.03], [2.13, 4.04, 12.04], [0.0, 3.09, 12.0], [3.09, 6.16, 12.01], [2.13, 2.13, 13.56], [4.04, 4.04, 13.56], [5.21, 0.96, 13.73], [0.96, 5.21, 13.73], [5.2, 5.2, 15.26], [0.97, 0.97, 15.26], [0.0, 3.08, 15.26], [3.08, 0.0, 15.26], [0.96, 5.21, 16.79], [5.21, 0.96, 16.79], [4.04, 4.04, 16.96], [2.13, 2.13, 16.96], [4.05, 2.12, 18.49], [2.12, 4.05, 18.49], [0.0, 3.08, 18.49], [3.08, 0.0, 18.49], [2.13, 2.13, 20.02], [4.04, 4.04, 20.02], [5.21, 0.96, 20.19], [0.96, 5.21, 20.19], [5.2, 5.2, 21.72], [0.97, 0.97, 21.72], [0.0, 3.08, 21.72], [3.08, 0.0, 21.72], [0.96, 5.21, 23.25], [5.21, 0.96, 23.25], [4.04, 4.04, 23.42], [2.13, 2.13, 23.42], [4.05, 2.12, 24.97], [2.12, 4.04, 24.95], [6.13, 3.13, 24.97], [3.15, 6.13, 24.93], [2.07, 2.0, 26.31], [3.96, 4.08, 26.65], [5.11, 0.84, 26.68], [1.06, 5.27, 26.67], [5.11, 5.2, 28.56], [0.88, 0.95, 28.07], [0.11, 3.2, 27.98], [2.71, 5.43, 28.76], [5.18, 1.38, 29.38], [2.69, 2.15, 28.84], [2.47, 1.46, 40.34], [3.86, 3.14, 40.59], [2.33, 4.64, 40.25], [0.83, 3.08, 38.62], [2.3, 1.54, 38.39], [0.76, 6.19, 38.47], [2.35, 4.6, 36.67], [0.77, 3.05, 36.53], [2.36, 1.55, 36.35], [3.91, 3.1, 34.75], [2.36, 4.65, 34.6], [3.91, 0.0, 34.45], [2.29, 1.61, 32.91], [3.89, 3.06, 32.67], [2.29, 4.54, 32.52], [0.88, 2.95, 30.79], [2.35, 1.46, 30.93], [0.84, 6.07, 30.63], [5.56, 4.54, 40.34], [0.78, 0.05, 40.59], [5.42, 1.56, 40.25], [3.92, 6.16, 38.62], [5.39, 4.62, 38.39], [3.84, 3.11, 38.47], [5.44, 1.52, 36.67], [3.85, 6.13, 36.53], [5.45, 4.63, 36.35], [0.8, 6.17, 34.76], [5.43, 1.56, 34.58], [0.8, 3.11, 34.49], [5.54, 4.58, 32.67], [0.8, 6.16, 32.71], [5.5, 1.63, 32.49], [3.84, 6.15, 31.02], [5.54, 4.63, 30.47], [4.03, 3.34, 30.62]], "largest_force_eV_per_A": 0.058}, "notes_on_the_results": {"warnings": ["The slab of FeGa₃ carries a field, by which its levels are put 0.16 eV lower at the interface than in its middle. The values are less sure for that.", "FeGa₃'s bare levels, and so the dipole, are those of its partly filled plane, and may be far from a real surface's. So may the line-up, where the crystals hardly bond."]}, "run_times": ["structure search with the learned potential PET-MAD and D3 (92 atoms): 159 s on 16 vCPUs (Intel Xeon).", "r²SCAN+rVV10 potentials and edges of a bulk crystal in our DFT code (16 atoms): 7 s on 16 vCPUs (AMD EPYC).", "HSE06 band edges of a bulk crystal in our DFT code (16 atoms): 9 s on 60 vCPUs (AMD EPYC).", "r²SCAN+rVV10 relaxation of a slab in our DFT code, 5 runs (36 to 92 atoms): 117 to 750 s each on 16 vCPUs (AMD EPYC).", "r²SCAN+rVV10 single point of a slab in our DFT code, 5 runs (36 to 92 atoms): 50 to 282 s each on 16 vCPUs (AMD EPYC)."]}